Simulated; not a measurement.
{"formula": "Y4MnSe7", "space_group": "Cm", "property": "surface energy and band edges", "of": {"face": "(2 0 1)", "terminations": ["MnSe, with Se at 0.83 Å and Y at 0.96 Å beneath it as cut", "Se, with Se at 0.44 Å and Y at 0.70 Å beneath it as cut"]}, "method": {"name": "r²SCAN+rVV10 on a slab", "program": "dft"}, "notes": ["The cut breaks 8.4 Y–Se (2.83 to 3.03 Å) and 5.0 Mn–Se (2.63 to 2.73 Å) bonds per nm², for the two new faces together.", "The slab's two sides differ, so its energy and stress are their means, and any pair of numbers is in the order of the terminations.", "The slab is bare and stoichiometric. A learned potential (PET-OMat) chose its cut and starting positions, from which r²SCAN+rVV10 relaxed it, with its middle held.", "The remaining notes are on the crystal's structure and ground state.", "Without a U, the gap in r²SCAN+rVV10 of a compound with moments on an open d shell can be several times too narrow.", "r²SCAN+rVV10 can choose the wrong magnetic order, or give one to a crystal that really has none."], "caution": "Some of these results are doubtful; see the notes after them.", "structure": {"cell": {"a": 13.043, "b": 3.947, "c": 11.974, "beta": 105.32}, "sites": [["Y", "2a", 0, 0, 0], ["Y", "2a", 0.121, 0, 0.4387], ["Y", "2a", 0.307, 0, 0.2], ["Y", "2a", 0.6928, 0, 0.794], ["Mn", "2a", 0.8901, 0, 0.5827], ["Se", "2a", 0.0354, 0, 0.7819], ["Se", "2a", 0.2757, 0, 0.6528], ["Se", "2a", 0.3383, 0, 0.9529], ["Se", "2a", 0.5096, 0, 0.5215], ["Se", "2a", 0.6612, 0, 0.0563], ["Se", "2a", 0.7516, 0, 0.3659], ["Se", "2a", 0.967, 0, 0.2224]], "relaxed_in": "r²SCAN+rVV10", "starting_structure": "a guess, made by putting other elements into another crystal's structure, and relaxing or resizing it with learned potentials", "slab": {"atoms": 72, "thickness_A": 15.0, "surface_cell": {"a": 7.89, "b": 15.2, "gamma": 97.5}}}, "values": {"mean_surface_energy_J_per_m2": null, "ionisation_energy_eV": null, "electron_affinity_eV": null}, "ground_state": {"method": "r²SCAN+rVV10", "program": "dft", "energy_above_hull_meV_per_atom": 22, "magnetic_order": "antiferromagnetic"}, "notes_on_the_results": {"notes": ["More than 3.5 Å below the face, neighbouring atoms move 0.5 Å against each other as the slab relaxes, so it may no longer be a piece of this crystal. So its figures are unreliable, and none is given as a value."], "on_the_method": {"known_error": "None applies, since it gives no value."}}, "run_times": {"this_property": ["The learned potential PET-OMat, first guess at the structure, which DFT may not use (24 atoms): 9 s on 4 vCPUs (AMD EPYC).", "The learned potential PET-OMat, screening and relaxations of candidate slabs, 4 runs (at most 96 atoms): from 92 s (1 face) to 7.1 min (13 faces) on 16 vCPUs, summing to 12 min.", "r²SCAN+rVV10 single point, 19 runs (spin-polarised): from 38 s (24 atoms, 56 k-points) to 47 min (48 atoms, 56 k-points, cell with vacuum) on 16 vCPUs, summing to 2.9 h.", "r²SCAN+rVV10 single point, 5 runs (spin-polarised, cell with vacuum): from 5.8 min (120 atoms, 21 k-points) to 25 min (120 atoms, 28 k-points) on 32 vCPUs, summing to 66 min.", "r²SCAN+rVV10 relaxation in a fixed cell, 3 runs (72 atoms, 6 k-points, spin-polarised, cell with vacuum): from 3.1 min (7 steps) to 7.9 min (11 steps) on 16 vCPUs (AMD EPYC), summing to 17 min.", "r²SCAN+rVV10 relaxation in a fixed cell, 3 runs (spin-polarised, cell with vacuum): from 3.8 min (72 atoms, 15 k-points, 5 steps) to 30 min (120 atoms, 15 k-points, 9 steps) on 32 vCPUs, summing to 40 min.", "r²SCAN+rVV10 single point with band energies, 3 runs (spin-polarised): from 16 s (24 atoms, 18 k-points, bands at 1 k-point) to 26 min (120 atoms, 8 k-points, bands at 11 k-points, cell with vacuum) on 16 vCPUs, summing to 27 min.", "HSE06 single point with band energies (24 atoms, 18 k-points, bands at 3 k-points, spin-polarised): 68 s on 32 vCPUs (AMD EPYC).", "PBEsol+U single point (24 atoms, 6 k-points, spin-polarised): 23 s on 4 vCPUs (AMD EPYC).", "HSE06 single point (24 atoms, 18 k-points, spin-polarised): 75 s on 32 vCPUs (AMD EPYC).", "HSE06 single point (72 atoms, 3 k-points, spin-polarised, cell with vacuum): 24 min on 16 vCPUs (Intel Xeon).", "Together these used 125 vCPU-hours.", "These runs were for 6 cuts of its faces together."]}}